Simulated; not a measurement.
{"series": "Adsorption of the hydrogen halides on hydroxylated monoclinic HfO₂(001), with 7.6 bridging OH per nm², beyond DFT", "what_changes": "the halogen", "about": "These values are gathered from the members' own records, and the series may have further members that aren't given here. A pair of members is compared in the methods that have both. The methods disagree on it if two put it in opposite orders, each by more than any stated margin, and it's otherwise too close to tell if one is within that margin. Signs are counted likewise. A percentage is null where the mean size is within the margin. Agreement between methods doesn't show that they're right.", "quantities": [{"quantity": "adsorption energy, in eV", "methods_and_checks": ["Plane-wave PAW DFT, with one adsorbate in a periodic slab's cell. A learned potential proposed the poses, r²SCAN+rVV10 relaxed the best, and the other functionals took its lowest structure, which they relaxed again on metals and left as it was elsewhere, so another form may be lower in them. Each value is for the lowest structure found in which the adsorbate stays whole, counted from the clean slab and the free adsorbate, and is negative for binding. A member that reacted in every start, or in effect in its lowest structure, is missing. Reactions weren't searched for and no barrier was calculated, so a member with no remark on a lower product may be only metastable too. Members can also differ in their cell, as each one's coverage shows, and unlike surfaces in their slab's thickness and in how fully they're ended. The methods beyond DFT are single points on r²SCAN+rVV10's structures. The RPA takes the whole slab and PBEsol's orbitals, and rSE adds renormalised single excitations. A CCSD(T)-corrected value is RPA+rSE's on the slab, or failing that r²SCAN+rVV10's, plus CCSD(T)'s difference from it on a capped cluster."], "members": [{"member": "HF", "note": "0.9 per nm²; F bonded to the surface's Hf at 2.42 Å, hydrogen-bonded; the search also met a lower product of a reaction, at -1.67 eV in r²SCAN+rVV10; in r²SCAN+rVV10 its class is unchecked against measurements; in RPA+rSE its class is unchecked against measurements", "RPA+rSE": -0.73, "RPA": -0.54, "r²SCAN+rVV10": -0.79, "rev-vdW-DF2": -0.68, "RPBE-D3": -0.55, "HSE06-D3": -0.64, "ωB97M-V": -0.7}, {"member": "HCl", "note": "0.9 per nm²; hydrogen-bonded; the search also met a lower product of a reaction, at -1.60 eV in r²SCAN+rVV10; in r²SCAN+rVV10 its class is unchecked against measurements; in RPA+rSE its class is unchecked against measurements", "RPA+rSE": -0.31, "RPA": -0.18, "r²SCAN+rVV10": -0.4, "rev-vdW-DF2": -0.34, "RPBE-D3": -0.33, "HSE06-D3": -0.4, "ωB97M-V": -0.31}], "agreement": {"margin": 0.05, "all methods": {"on_each_member's_sign": {"agree": 2, "disagree": 0}, "on_each_pair's_order": {"agree": 1, "disagree": 0}}, "RPA against RPA+rSE": {"on_each_member's_sign": {"agree": 2, "disagree": 0}, "on_each_pair's_order": {"agree": 1, "disagree": 0}, "mean_difference": 0.16, "mean_absolute_difference_as_percent_of_the_mean_size": 30.8, "mean_absolute_difference_in_changes_between_members_as_percent_of_their_mean_size": 14.3}, "r²SCAN+rVV10 against RPA+rSE": {"on_each_member's_sign": {"agree": 2, "disagree": 0}, "on_each_pair's_order": {"agree": 1, "disagree": 0}, "mean_difference": -0.075, "mean_absolute_difference_as_percent_of_the_mean_size": 14.4, "mean_absolute_difference_in_changes_between_members_as_percent_of_their_mean_size": 7.1}, "rev-vdW-DF2 against RPA+rSE": {"on_each_member's_sign": {"agree": 2, "disagree": 0}, "on_each_pair's_order": {"agree": 1, "disagree": 0}, "mean_difference": 0.01, "mean_absolute_difference_as_percent_of_the_mean_size": 7.7, "mean_absolute_difference_in_changes_between_members_as_percent_of_their_mean_size": 19.0}, "RPBE-D3 against RPA+rSE": {"on_each_member's_sign": {"agree": 2, "disagree": 0}, "on_each_pair's_order": {"agree": 1, "disagree": 0}, "mean_difference": 0.08, "mean_absolute_difference_as_percent_of_the_mean_size": 19.2, "mean_absolute_difference_in_changes_between_members_as_percent_of_their_mean_size": 47.6}, "HSE06-D3 against RPA+rSE": {"on_each_member's_sign": {"agree": 2, "disagree": 0}, "on_each_pair's_order": {"agree": 1, "disagree": 0}, "mean_difference": 0.0, "mean_absolute_difference_as_percent_of_the_mean_size": 17.3, "mean_absolute_difference_in_changes_between_members_as_percent_of_their_mean_size": 42.9}, "ωB97M-V against RPA+rSE": {"on_each_member's_sign": {"agree": 2, "disagree": 0}, "on_each_pair's_order": {"agree": 1, "disagree": 0}, "mean_difference": 0.015, "mean_absolute_difference_as_percent_of_the_mean_size": 2.9, "mean_absolute_difference_in_changes_between_members_as_percent_of_their_mean_size": 7.1}}}]}